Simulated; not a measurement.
{"formula": "La3Au2Sn4", "space_group": "C2/m", "property": "Bader charges", "method": {"name": "r²SCAN, with Bader's analysis of the density", "program": "our DFT code", "known_error": "In our tests on over 100 crystals, our DFT code's and VASP's mean charges of an element differed by 0.01 e in the median, and by about 0.3 e at most, in perchlorates, where our DFT code's match a calculation with all the electrons."}, "notes": ["Sites are numbered by element in the order of the structure's list, and are given only where an element's atoms differ by 0.05 e or more.", "A Bader charge is not an oxidation state: in a salt it's usually smaller, and in an alloy it also counts how the atoms share the space.", "Our own script averages the atoms' charges, and gives any maximum of the density on a bond between two like atoms of a non-metal or metalloid to those atoms.", "Electrons between the atoms, as in an electride, count as an atom's unless the density has a maximum there.", "The values leave out spin–orbit coupling."], "structure": {"cell": {"a": 12.104, "b": 4.705, "c": 9.147, "beta": 102.99}, "sites": [["La", "2a", 0, 0, 0], ["La", "4i", 0.3406, 0, 0.3347], ["Au", "4i", 0.4194, 0, 0.7411], ["Sn", "4i", 0.0772, 0, 0.4014], ["Sn", "4i", 0.2708, 0, 0.9211]], "relaxed_in": "r²SCAN", "starting_structure": "a guess, made by putting other elements into a known structure and scaling its cell"}, "values": {"mean_charges_e": {"La": 1.55, "Au": -1.22, "Sn": -0.55}, "charges_of_unlike_sites_e": {"La1": 1.59, "La2": 1.53, "Sn1": -0.47, "Sn2": -0.64}, "mean_basin_volumes_Å3": {"La": 24.4, "Au": 29.3, "Sn": 30.5}}, "ground_state": {"method": "r²SCAN", "program": "our DFT code", "energy_above_hull_meV_per_atom": 19, "magnetic_order": "none"}, "run_times": {"this_property": ["Our DFT code, r²SCAN single point with Bader charges (9 atoms, 384 k-points): 21 s on 16 vCPUs (AMD EPYC)."]}}